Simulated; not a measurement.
{"series": "The ideal strength of zinc-blende InP in tension along [1 1 1], with a guest on 1 of 8 P sites", "what_changes": "the guest", "about": "These values are gathered from the members' own records, and the series may have further members that aren't given here. A pair of members is compared in the methods that have both. The methods disagree on it if two put it in opposite orders, each by more than any stated margin, and it's otherwise too close to tell if one is within that margin. Signs are counted likewise. A percentage is null where the mean size is within the margin. Agreement between methods doesn't show that they're right.", "quantities": [{"quantity": "the peak stress, in GPa", "methods_and_checks": ["The ideal strength is the first peak of the true stress against the engineering strain, along a path that keeps the cell's periodicity and the symmetry that the load leaves. It is an upper bound for a crystal with no defects, and real ones usually fail far below it. But where a guest's first peak comes at under 65% of the strain of the pure host's, its path is followed on, and a clearly higher peak is given in its place, unless the cell keeps a strain of over 5% along the load, or a change in energy of over 0.2 eV, once it's unloaded from there. Each functional followed its own path in VASP 6.6.1 (a patched build), but any value of HSE06's is an estimate from a single point. Earlier instabilities were tested only in the pure host. Values of this sort haven't been checked against measurements."], "members": [{"member": "C", "note": "HSE06's estimate is rough, since on its coarser k-mesh the same estimate of r²SCAN's own stress is 9% off.", "r2SCAN": 12.2, "PBEsol": 12.1, "RPBE": 8.97, "HSE06": 12.0}, {"member": "N", "note": "In RPBE the peak is a later one. The stress has a first peak of 6.66 GPa at a strain of 8.1%, where the guest probably rearranges, and then climbs higher. In RPBE the structure changes abruptly, or the stress dips, just past 8.1% strain and 6.66 GPa, so its highest stress may be another form's. The functionals peak at very different strains, so they may not fail in the same way.", "r2SCAN": 10.0, "PBEsol": 10.6, "RPBE": 7.3, "HSE06": 10.1}, {"member": "O", "note": "In r²SCAN the peak is a later one. The stress has a first peak of 4.11 GPa at a strain of 4.4%, where the guest probably rearranges, and then climbs higher. In PBEsol the peak is a later one. The stress has a first peak of 4.89 GPa at a strain of 5.5%, where the guest probably rearranges, and then climbs higher. In RPBE the peak is a later one. The stress has a first peak of 2.39 GPa at a strain of 3.1%, where the guest probably rearranges, and then climbs higher. In r²SCAN the structure changes abruptly, or the stress dips, just past 4.4% strain and 4.11 GPa, so its highest stress may be another form's. In PBEsol the structure changes abruptly, or the stress dips, just past 5.5% strain and 4.89 GPa, so its highest stress may be another form's. In RPBE the structure changes abruptly, or the stress dips, just past 3.1% strain and 2.39 GPa, so its highest stress may be another form's.", "r2SCAN": 9.57, "PBEsol": 9.51, "RPBE": 6.92, "HSE06": 9.46}, {"member": "Si", "note": "HSE06's estimate is rough, since on its coarser k-mesh the same estimate of r²SCAN's own stress is 6% off.", "r2SCAN": 12.2, "PBEsol": 12.2, "RPBE": 8.98, "HSE06": 12.1}, {"member": "S", "note": "HSE06's estimate is rough, since on its coarser k-mesh the same estimate of r²SCAN's own stress is 9% off.", "r2SCAN": 9.61, "PBEsol": 9.58, "RPBE": 6.81, "HSE06": 9.28}, {"member": "As", "r2SCAN": 12.2, "PBEsol": 12.2, "RPBE": 8.97, "HSE06": 12.2}, {"member": "Sb", "note": "HSE06's estimate is rough, since on its coarser k-mesh the same estimate of r²SCAN's own stress is 6% off.", "r2SCAN": 11.2, "PBEsol": 11.2, "RPBE": 8.17, "HSE06": 11.3}, {"member": "Te", "r2SCAN": 9.76, "PBEsol": 9.89, "RPBE": 7.19, "HSE06": 9.78}, {"member": "Bi", "note": "HSE06's estimate is rough, since on its coarser k-mesh the same estimate of r²SCAN's own stress is 6% off.", "r2SCAN": 10.6, "PBEsol": 10.5, "RPBE": 7.64, "HSE06": 10.7}], "agreement": {"margin": 0.2, "all methods": {"on_each_member's_sign": {"agree": 9, "disagree": 0}, "on_each_pair's_order": {"agree": 28, "disagree": 0, "too_close_to_tell": 8}}, "PBEsol against r2SCAN": {"on_each_member's_sign": {"agree": 9, "disagree": 0}, "on_each_pair's_order": {"agree": 29, "disagree": 0, "too_close_to_tell": 7}, "mean_difference": 0.0489, "mean_absolute_difference_as_percent_of_the_mean_size": 1.0, "mean_absolute_difference_in_changes_between_members_as_percent_of_their_mean_size": 14.9}, "RPBE against r2SCAN": {"on_each_member's_sign": {"agree": 9, "disagree": 0}, "on_each_pair's_order": {"agree": 29, "disagree": 0, "too_close_to_tell": 7}, "mean_difference": -2.93, "mean_absolute_difference_as_percent_of_the_mean_size": 27.1, "mean_absolute_difference_in_changes_between_members_as_percent_of_their_mean_size": 23.2}, "HSE06 against r2SCAN": {"on_each_member's_sign": {"agree": 9, "disagree": 0}, "on_each_pair's_order": {"agree": 30, "disagree": 0, "too_close_to_tell": 6}, "mean_difference": -0.0467, "mean_absolute_difference_as_percent_of_the_mean_size": 1.1, "mean_absolute_difference_in_changes_between_members_as_percent_of_their_mean_size": 13.0}}}, {"quantity": "the peak stress's change from the pure host's, in per cent", "methods_and_checks": ["The ideal strength is the first peak of the true stress against the engineering strain, along a path that keeps the cell's periodicity and the symmetry that the load leaves. It is an upper bound for a crystal with no defects, and real ones usually fail far below it. But where a guest's first peak comes at under 65% of the strain of the pure host's, its path is followed on, and a clearly higher peak is given in its place, unless the cell keeps a strain of over 5% along the load, or a change in energy of over 0.2 eV, once it's unloaded from there. Each functional followed its own path in VASP 6.6.1 (a patched build), but any value of HSE06's is an estimate from a single point. Earlier instabilities were tested only in the pure host. Values of this sort haven't been checked against measurements."], "members": [{"member": "C", "note": "HSE06's estimate is rough, since on its coarser k-mesh the same estimate of r²SCAN's own stress is 9% off.", "r2SCAN": -3.4, "PBEsol": -3.7, "RPBE": -3.5}, {"member": "N", "note": "In RPBE the peak is a later one. The stress has a first peak of 6.66 GPa at a strain of 8.1%, where the guest probably rearranges, and then climbs higher. In RPBE the structure changes abruptly, or the stress dips, just past 8.1% strain and 6.66 GPa, so its highest stress may be another form's. The functionals peak at very different strains, so they may not fail in the same way.", "r2SCAN": -20.6, "PBEsol": -15.2, "RPBE": -21.4}, {"member": "O", "note": "In r²SCAN the peak is a later one. The stress has a first peak of 4.11 GPa at a strain of 4.4%, where the guest probably rearranges, and then climbs higher. In PBEsol the peak is a later one. The stress has a first peak of 4.89 GPa at a strain of 5.5%, where the guest probably rearranges, and then climbs higher. In RPBE the peak is a later one. The stress has a first peak of 2.39 GPa at a strain of 3.1%, where the guest probably rearranges, and then climbs higher. In r²SCAN the structure changes abruptly, or the stress dips, just past 4.4% strain and 4.11 GPa, so its highest stress may be another form's. In PBEsol the structure changes abruptly, or the stress dips, just past 5.5% strain and 4.89 GPa, so its highest stress may be another form's. In RPBE the structure changes abruptly, or the stress dips, just past 3.1% strain and 2.39 GPa, so its highest stress may be another form's.", "r2SCAN": -24.0, "PBEsol": -24.1, "RPBE": -25.5}, {"member": "Si", "note": "HSE06's estimate is rough, since on its coarser k-mesh the same estimate of r²SCAN's own stress is 6% off.", "r2SCAN": -3.3, "PBEsol": -2.8, "RPBE": -3.4}, {"member": "S", "note": "HSE06's estimate is rough, since on its coarser k-mesh the same estimate of r²SCAN's own stress is 9% off.", "r2SCAN": -23.7, "PBEsol": -23.5, "RPBE": -26.7}, {"member": "As", "r2SCAN": -2.8, "PBEsol": -3.0, "RPBE": -3.5}, {"member": "Sb", "note": "HSE06's estimate is rough, since on its coarser k-mesh the same estimate of r²SCAN's own stress is 6% off.", "r2SCAN": -11.1, "PBEsol": -10.7, "RPBE": -12.1}, {"member": "Te", "r2SCAN": -22.5, "PBEsol": -21.0, "RPBE": -22.6}, {"member": "Bi", "note": "HSE06's estimate is rough, since on its coarser k-mesh the same estimate of r²SCAN's own stress is 6% off.", "r2SCAN": -15.9, "PBEsol": -16.4, "RPBE": -17.8}], "agreement": {"margin": 2.0, "all methods": {"on_each_member's_sign": {"agree": 9, "disagree": 0}, "on_each_pair's_order": {"agree": 28, "disagree": 0, "too_close_to_tell": 8}}, "PBEsol against r2SCAN": {"on_each_member's_sign": {"agree": 9, "disagree": 0}, "on_each_pair's_order": {"agree": 28, "disagree": 0, "too_close_to_tell": 8}, "mean_difference": 0.767, "mean_absolute_difference_as_percent_of_the_mean_size": 7.1, "mean_absolute_difference_in_changes_between_members_as_percent_of_their_mean_size": 16.0}, "RPBE against r2SCAN": {"on_each_member's_sign": {"agree": 9, "disagree": 0}, "on_each_pair's_order": {"agree": 29, "disagree": 0, "too_close_to_tell": 7}, "mean_difference": -1.02, "mean_absolute_difference_as_percent_of_the_mean_size": 7.2, "mean_absolute_difference_in_changes_between_members_as_percent_of_their_mean_size": 10.4}}}]}